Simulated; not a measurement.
{"formula": "Ba2Ga2SiO7", "space_group": "P2_1", "property": "orbital make-up of the electronic states", "method": {"name": "r²SCAN, with Löwdin's projections of the states", "program": "our DFT code", "known_error": "In our tests on 61 crystals, our DFT code and VASP agreed within 0.05 eV on a centre and 1 point on a share nine times in ten, but another choice of orbitals often changes a share by 10 to 60% of itself, and typically moves a centre by 0.1 eV, or by 0.3 for an early metal's d and 0.7 for a metal's p."}, "notes": ["Our DFT code projects the states on free atoms' orbitals, made orthogonal by Löwdin's method, and our own script averages over energy, so counts and shares are approximate.", "A shell's centre is the mean energy of the middle 80% of its filled states, over all its element's atoms, and its marks are the means around their 10% and 90% points. Its count includes its share of the bonds, so a formally empty shell has one too.", "What a shell has below the lowest energy that is counted, as in the 2s bands of N, O and F, is left out, so its count can be short.", "Energies are from the valence-band top, and states are counted down to −12 eV, or −17 for Ba 5p and Ga 4s. A shell may have gaps between its marks, so its centre is a mean and needn't be a level. Weight in a distant band can pull a mark far out, and the centre too.", "The shares of the highest filled and the lowest empty state are means over any states that are degenerate with them. Those within 0.3 eV can differ, since a flatter band nearby can outweigh that state.", "The empty d shell of Ba is projected on for the shares, and not for the counts.", "The d shell of Ba is wide enough to take in part of the neighbours' states, so its weight in the filled states can be too high.", "These states are calculated without spin–orbit coupling, which would split Ba 5p.", "The remaining notes are on the crystal's structure and ground state.", "The gap in r²SCAN is typically 20 to 30% too narrow, by our tests."], "caution": "Some of these results are doubtful; see the notes after them.", "structure": {"cell": {"a": 5.602, "b": 8.142, "c": 8.146, "beta": 89.99}, "sites": [["Ba", "2a", 0.0022, 0, 0.0919], ["Ba", "2a", 0.0144, 0.6757, 0.4176], ["Ga", "2a", 0.4751, 0.4773, 0.6082], ["Ga", "2a", 0.4994, 0.3354, 0.2456], ["Si", "2a", 0.4616, 0.1953, 0.8902], ["O", "2a", 0.2064, 0.9796, 0.3869], ["O", "2a", 0.2531, 0.6953, 0.1038], ["O", "2a", 0.3129, 0.6654, 0.6808], ["O", "2a", 0.318, 0.4144, 0.4157], ["O", "2a", 0.3307, 0.2518, 0.0647], ["O", "2a", 0.3386, 0.0158, 0.8441], ["O", "2a", 0.3494, 0.3217, 0.7543]], "relaxed_in": "r²SCAN", "starting_structure": "a guess, made by putting other elements into another crystal's structure, and relaxing or resizing it with learned potentials"}, "values": {"filled_shells": {"Ba 5p": {"electrons_per_atom": 5.9, "centre_eV": -10.13, "lower_mark_eV": -10.4, "upper_mark_eV": -8.8}, "Ga 4s": {"electrons_per_atom": 0.5, "centre_eV": -5.46, "lower_mark_eV": -8.6, "upper_mark_eV": -3.3}, "Ga 4p": {"electrons_per_atom": 0.8, "centre_eV": -3.2, "lower_mark_eV": -5.9, "upper_mark_eV": -1.6}, "Si 3p": {"electrons_per_atom": 0.9, "centre_eV": -3.99, "lower_mark_eV": -5.9, "upper_mark_eV": -2.2}, "O 2p": {"electrons_per_atom": 5.1, "centre_eV": -2.12, "lower_mark_eV": -5.2, "upper_mark_eV": -0.5}}, "shares_within_0.3_eV_of_the_valence_band_top_percent": {"O 2p": 90, "Ba 5d": 3, "Ga 4p": 1, "the rest": 6}, "shares_within_0.3_eV_of_the_conduction_band_bottom_percent": {"Ga 4s": 19, "O 2p": 8, "Ba 5d": 4, "Ga 4p": 1, "the rest": 68}, "shares_of_the_highest_filled_state_percent": {"O 2p": 90, "Ba 5d": 2, "Ga 4p": 1, "the rest": 7}, "shares_of_the_lowest_empty_state_percent": {"Ga 4s": 18, "O 2p": 5, "Ba 5d": 3, "Ga 4p": 1, "the rest": 72}}, "ground_state": {"method": "r²SCAN", "program": "our DFT code", "energy_above_hull_meV_per_atom": 0, "magnetic_order": "none"}, "notes_on_the_results": {"notes": ["The highest energy at which Ba 5p holds most of the states is −9.63 eV, and the next band begins 2.40 eV above that.", "The rest of the states lies in shells that aren't named, such as most elements' outer s, or in no orbital, as between the atoms. At the conduction-band bottom it is so large that the named shells are a poor description. Most metals' empty p shells aren't projected on, so their neighbours' counts and shares take in part of that weight."]}, "run_times": {"this_property": ["Our DFT code, r²SCAN single point with density of states, 2 runs (24 atoms, 45 k-points, 490-point k-mesh for the density of states): 1.7 to 1.8 min each on 16 vCPUs (AMD EPYC).", "Of these, the runs added for the analysis of the shells (methods run: r²SCAN) used 27 vCPU-minutes.", "Of these, the runs added for the analysis of the band edges (methods run: r²SCAN) used 29 vCPU-minutes.", "A calculation may also rest on runs that weren't added for it."]}}